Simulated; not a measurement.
{"property": "energy of slip along a plane", "host": "GaSb", "host_structure": "zinc-blende", "slip": "slip by 1/6[1 1 -2] on (1 1 1), in the glide set", "condition": "2×10²⁰ free holes per cm³", "series": ["The slip by 1/6[1 1 -2] on (1 1 1), in the glide set in zinc-blende GaSb, by free carriers"], "definition": "It's the generalised stacking-fault energy: the excess over the perfect crystal, for each unit of area, as the crystal above a plane slips on that below. Its highest value is the unstable fault energy, and isn't a dislocation's Peierls barrier. On the straight path the atoms and the cell relax only along the normal. No atom relaxes along the vector, and the plane keeps its smallest cell, so a lower route may exist. The carriers have a uniform background of opposite charge in place of dopants, in the neutral crystal's lattice. The smearing weakens their binding, and a deep level can draw only on the carriers of this short cell.", "method": "r²SCAN, with plane waves and PAW, in a leaning periodic cell of 12 atoms with no vacuum, and one slip plane in its 21 Å. The learned potential PET-MAD mapped 99 shifts, up to 0.9 Å to either side of the straight path, in the unstrained neutral crystal. It found no route over 4% lower, and r²SCAN's top fell by under 2% when it was shaken and freed sideways. The plane waves faded out smoothly about a cutoff of 360 eV, with Gaussian smearing of 0.1 eV, and energies are taken to zero width. It was relaxed on 9×9×1 k-points, and its energy is on 19×19×2. The DFT code's search for lower electronic states ran on each final structure, and included magnetic ones. HSE06, PBEsol and LDA repeated the highest points and the end as single points on r²SCAN's structures, at 300, 300 and 300 eV. The structures were scaled by 0.997 for PBEsol and 0.986 for LDA, which brings the pure host to that functional's own volume. HSE06 took the coarser mesh, and its energies add r²SCAN's change from that to the finer one. There is no spin–orbit coupling, and no vibration or temperature. Neighbours are listed out to 3.24 Å, or to 1.22 times the nearest one's distance if that is more.", "known_errors": "The energy of slip hasn't been checked against measurements. Cells half as long again moved six curves' tops by 0.3% on average. A search on a wider grid, with about four times the points, found no lower unbroken path for any of 20 curves drawn at random. The effect of strain or of carriers hasn't been checked against measurements.", "doubts": ["Some of these results are doubtful; see the notes after them."], "geometry_r2SCAN": {"vector_in_the_printed_cells_ang": [2.168, 1.252, 0.0], "its_length_ang": 2.504, "gap_between_the_atomic_planes_ang": 0.885}, "straight_path": {"highest_energy_mJ_per_m2": {"r2SCAN": 1064, "HSE06": 1077, "PBEsol": 1020, "LDA": 1075}, "agreement": "The methods agree on the sign. They span 57, or 5% of their mean size.", "its_share_of_the_vector": 0.5, "steepest_slope_r2SCAN_GPa": 13.78, "curve_r2SCAN": {"share_of_the_vector": [0.1, 0.2, 0.3, 0.4, 0.5, 0.6, 0.7, 0.8, 0.9, 1.0], "energy_mJ_per_m2": [172, 504, 808, 998, 1064, 1012, 834, 538, 214, 46.1], "restoring_stress_GPa": [11.75, 13.66, 10.14, 4.99, 0.27, -4.47, -9.71, -13.35, -11.44, 0.0], "expansion_along_the_normal_ang": [0.05, 0.14, 0.23, 0.31, 0.34, 0.3, 0.24, 0.15, 0.08, 0.04], "shortest_distance_across_the_plane_ang": ["Sb–Ga 2.57", "Sb–Ga 2.53", "Sb–Ga 2.52", "Sb–Ga 2.52", "Sb–Ga 2.53", "Sb–Ga 2.52", "Sb–Ga 2.52", "Sb–Ga 2.54", "Sb–Ga 2.58", "Sb–Ga 2.66"]}, "at_the_highest_point_r2SCAN": {"on_the_coarser_mesh_mJ_per_m2": 1057, "nearest_inequivalent_atoms": [{"element": "Sb", "height_ang": -4.16, "neighbours_ang": "3 Ga at 2.652, 1 Ga at 2.661", "bader_charge_e": -0.35}, {"element": "Ga", "height_ang": -3.29, "neighbours_ang": "1 Sb at 2.640, 3 Sb at 2.652", "bader_charge_e": 0.41}, {"element": "Sb", "height_ang": -0.65, "neighbours_ang": "2 Ga at 2.526, 1 Ga at 2.640", "bader_charge_e": -0.43}, {"element": "Ga", "height_ang": 0.65, "neighbours_ang": "2 Sb at 2.526, 1 Sb at 2.624", "bader_charge_e": 0.39}, {"element": "Sb", "height_ang": 3.27, "neighbours_ang": "1 Ga at 2.624, 3 Ga at 2.655", "bader_charge_e": -0.36}, {"element": "Ga", "height_ang": 4.16, "neighbours_ang": "4 Sb at 2.654", "bader_charge_e": 0.39}], "cell_ang": [[4.336, 0.0, 0.0], [2.168, 3.755, 0.0], [1.084, 0.626, 21.582]], "atoms_ang": ["Ga 2.168 1.252 0.341", "Sb 2.168 1.252 2.997", "Ga 4.336 2.504 3.879", "Sb 4.336 2.504 6.539", "Ga 6.504 3.755 7.413", "Sb 6.504 3.755 10.053", "Ga 3.252 1.878 11.349", "Sb 3.252 1.878 13.972", "Ga 5.420 3.129 14.857", "Sb 5.420 3.129 17.508", "Ga 1.084 0.626 18.390", "Sb 1.084 0.626 21.042"]}}, "energy_at_the_straight_path's_end_mJ_per_m2": {"r2SCAN": 46.1, "HSE06": 40.4, "PBEsol": 43.3, "LDA": 45.2}, "perfect_crystal_r2SCAN": {"space_group": "F-43m (216)", "unstrained_cell_to_which_the_indices_refer": {"a_ang": 6.132, "b_ang": 6.132, "c_ang": 6.132, "alpha": 90.0, "beta": 90.0, "gamma": 90.0}, "bulk_modulus_at_fixed_shape_and_sites_GPa": 54, "unstrained_gap_eV": 0.42, "atoms": [{"element": "Ga", "neighbours_ang": "4 Sb at 2.655", "bader_charge_e": 0.38}, {"element": "Sb", "neighbours_ang": "4 Ga at 2.655", "bader_charge_e": -0.37}]}, "notes_on_the_results": {"doubts": ["In HSE06 the DFT code warned of gap_may_close. That is a numerical caution on a cell with little or no gap, and not a finding."]}, "run_times": ["r²SCAN relaxation of the perfect crystal, in the DFT code (2 atoms): 9 s on 8 vCPUs (AMD EPYC).", "a search of paths of slip on the learned potential PET-MAD (8 atoms): 16 s on 16 vCPUs (AMD EPYC).", "r²SCAN single points of the perfect crystal, in the DFT code (12 atoms): 128 s on 8 vCPUs (AMD EPYC).", "r²SCAN relaxations and single points along a slip, in the DFT code, 2 runs (12 atoms): 132 to 3,425 s each on 16 vCPUs (AMD EPYC, Intel Xeon).", "HSE06 single points on r²SCAN's structures, in the DFT code (12 atoms): 227 s on 16 vCPUs (AMD EPYC).", "PBEsol search for the perfect crystal's volume, in the DFT code (2 atoms): 5 s on 8 vCPUs (AMD EPYC).", "PBEsol single points on r²SCAN's structures, in the DFT code (12 atoms): 124 s on 16 vCPUs (Intel Xeon).", "LDA search for the perfect crystal's volume, in the DFT code (2 atoms): 4 s on 8 vCPUs (AMD EPYC).", "LDA single points on r²SCAN's structures, in the DFT code (12 atoms): 107 s on 16 vCPUs (Intel Xeon 6975P-C)."]}